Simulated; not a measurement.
{"property": "segregation of a dopant, solute or vacancy to a planar fault", "host": "GaN", "host_structure": "wurtzite", "fault": "I1 stacking fault on (0 0 0 1)", "guest": "interstitial Na, at a charge of +1", "series": ["Interstitials at the I1 stacking fault on (0 0 0 1) in wurtzite GaN"], "definition": "A segregation energy is that of the cell with the guest at a site, less that with it at the reference, 10.4 Å from the fault's middle. A negative one means that the fault binds the guest. The cell has a uniform background of opposite charge, and no free carriers. The record is for this charge alone, which needn't be the stable one. The fault is polar: in r²SCAN an electron's potential energy steps by −0.092 eV across it, as the height rises towards the cation face. So a positive guest lies 0.092 eV higher anywhere above the fault, until free carriers screen the step. Its energies are shifted to count from the crystal on the other side, with the repeated cell's own field taken out. Every method takes r²SCAN's step, so they agree more than they otherwise would.", "method": "r²SCAN, with plane waves and PAW, in a fixed periodic cell of 216 sites, in which the faults lie 23 Å apart and the guest 11.0 Å from its images. The learned potential PET-MAD, which knows no charge, relaxed 30 starts, in the empty spheres and bonds near the fault and far from it. r²SCAN relaxed every atom from 18 starts, among them the potential's lowest forms, shaken and without symmetry. The plane waves faded out smoothly about a cutoff of 510 eV, with Gaussian smearing of 0.01 eV, and energies are taken to zero width. The k-mesh was 2×2×1, shifted off Γ. The DFT code's search for lower electronic states ran on each final structure, and included magnetic ones. HSE06 and PBEsol repeated the main sites as single points on r²SCAN's structures, at 480 and 480 eV. The structures were scaled by 1.000 for PBEsol, which brings the pure host to that functional's own volume. There is no spin–orbit coupling, and no vibration or temperature. Neighbours are listed out to 2.37 Å, or to 1.22 times the nearest one's distance if that is more.", "known_errors": "No segregation energy has been checked against a measurement. Wider or longer cells moved ten guests' energies by 0.003 eV (3%) on average, and at most by 0.019. A search with about three times the starts, and harder shakes, changed one of 32 cases drawn at random by over 0.01 eV: an interstitial H, by 0.08. None of those guests had a lone pair.", "segregation_energy_on_the_lowest_site_found_in_the_fault's_own_layers_eV": {"r2SCAN": 0.948, "HSE06": 0.934, "PBEsol": 0.89}, "agreement": "The methods agree on the sign. They span 0.058, or 6% of their mean size.", "lowest_site_near_the_fault": {"height_ang": -2.64, "segregation_energy_eV": {"r2SCAN": 0.006, "HSE06": 0.002, "PBEsol": 0.008}}, "sites": [{"height_ang": 0.32, "segregation_energy_eV": {"r2SCAN": 0.948, "HSE06": 0.934, "PBEsol": 0.89}, "r2SCAN": {"neighbours_ang": "4 N at 2.020, 6 Ga at 2.411", "bader_charge_e": 0.77, "gap_on_a_mesh_that_misses_the_band_edges_eV": 2.88}}, {"height_ang": -0.32, "segregation_energy_eV": {"r2SCAN": 1.248}, "r2SCAN": {"neighbours_ang": "1 Ga at 2.192, 3 Ga at 2.202, 3 N at 2.242, 3 N at 2.250", "bader_charge_e": 0.78, "gap_on_a_mesh_that_misses_the_band_edges_eV": 2.87}}, {"height_ang": 2.54, "segregation_energy_eV": {"r2SCAN": 0.096}, "r2SCAN": {"neighbours_ang": "3 N at 2.132, 3 Ga at 2.274, 3 N at 2.396, 3 Ga at 2.569", "bader_charge_e": 0.79, "gap_on_a_mesh_that_misses_the_band_edges_eV": 2.88}}, {"height_ang": -2.64, "segregation_energy_eV": {"r2SCAN": 0.006, "HSE06": 0.002, "PBEsol": 0.008}, "r2SCAN": {"neighbours_ang": "3 N at 2.131, 3 Ga at 2.275, 3 N at 2.393, 3 Ga at 2.567", "bader_charge_e": 0.79, "gap_on_a_mesh_that_misses_the_band_edges_eV": 2.93}}, {"height_ang": 5.14, "segregation_energy_eV": {"r2SCAN": 0.095}, "r2SCAN": {"neighbours_ang": "3 N at 2.131, 3 Ga at 2.275, 3 N at 2.393, 3 Ga at 2.567", "bader_charge_e": 0.79, "gap_on_a_mesh_that_misses_the_band_edges_eV": 2.88}}, {"height_ang": 10.32, "segregation_energy_eV": {"r2SCAN": 0.093}, "r2SCAN": {"neighbours_ang": "3 N at 2.131, 3 Ga at 2.275, 3 N at 2.394, 3 Ga at 2.568", "bader_charge_e": 0.79, "gap_on_a_mesh_that_misses_the_band_edges_eV": 2.93}}, {"height_ang": -10.42, "role": "the reference", "stands_at_eV": 0.0, "r2SCAN": {"neighbours_ang": "3 N at 2.131, 3 Ga at 2.275, 3 N at 2.394, 3 Ga at 2.568", "bader_charge_e": 0.79, "gap_on_a_mesh_that_misses_the_band_edges_eV": 2.96}}], "clean_fault_r2SCAN": {"energy_mJ_per_m2": 25.0, "expansion_along_the_normal_ang": 0.005, "volume_for_each_site_ang3": 11.38}, "perfect_crystal_r2SCAN": {"space_group": "P6_3mc (186)", "unstrained_cell_to_which_the_indices_refer": {"a_ang": 3.184, "b_ang": 3.184, "c_ang": 5.184, "alpha": 90.0, "beta": 90.0, "gamma": 120.0}, "bulk_modulus_at_fixed_shape_and_sites_GPa": 197, "unstrained_gap_eV": 2.37}, "structures_r2SCAN": {"about": "The atoms are those nearest the guest, in Å from it, with z along the fault's normal.", "cell_ang": [[9.551, -5.514, 0.0], [0.0, 11.029, 0.0], [-1.592, 0.919, 23.334]], "at_a_height_of_0.32_ang": ["Na 0.000 0.000 0.000", "N 0.000 0.000 -2.019", "N 0.000 -1.902 0.681", "N 1.647 0.951 0.681", "N -1.647 0.951 0.681", "Ga 1.699 -0.981 1.398", "Ga 0.000 1.962 1.398", "Ga -1.700 -0.981 1.398", "Ga 0.000 -1.961 -1.405", "Ga 1.698 0.980 -1.405", "Ga -1.698 0.980 -1.405"], "at_the_reference": ["Na 0.000 0.000 0.000", "N 0.000 1.874 1.014", "N -1.623 -0.937 1.014", "N 1.623 -0.937 1.014", "Ga -1.756 -1.014 -1.033", "Ga 0.000 2.028 -1.033", "Ga 1.756 -1.014 -1.033", "N -1.574 0.908 -1.558", "N 1.574 0.909 -1.558", "N 0.000 -1.817 -1.558", "Ga -1.652 0.954 1.719", "Ga 1.652 0.954 1.719", "Ga 0.000 -1.907 1.719"]}, "run_times": ["r²SCAN relaxation of the perfect crystal, in the DFT code (4 atoms): 12 s on 8 vCPUs (AMD EPYC).", "r²SCAN relaxation of a fault, with single points of it and of the perfect crystal, in the DFT code, 2 runs (18 to 38 atoms): 34 to 127 s each on 16 vCPUs (AMD EPYC).", "a search of a guest's sites and forms on the learned potential PET-MAD (216 atoms): 164 s on 16 vCPUs (Intel Xeon).", "r²SCAN runs of the wide cell without a guest, in the DFT code, 2 runs (216 atoms): 33 to 105 s each on 16 vCPUs (AMD EPYC).", "r²SCAN relaxation and single point of a guest at one site, in the DFT code, 18 runs (217 atoms): 280 to 796 s each on 16 vCPUs (AMD EPYC, Intel Xeon).", "HSE06 single points on r²SCAN's structures, in the DFT code (217 atoms): 3,135 s on 32 vCPUs (AMD EPYC 9755).", "PBEsol search for the perfect crystal's volume, in the DFT code (4 atoms): 4 s on 8 vCPUs (AMD EPYC).", "PBEsol single points on r²SCAN's structures, in the DFT code, 3 runs (217 atoms): 208 to 228 s each on 16 vCPUs (Intel Xeon 6975P-C)."]}